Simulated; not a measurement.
{"material": "Pmn2₁ Te₂SO₇(010) on I4/mcm BaTe₂(100)", "family": "junctions of semiconductors and insulators", "design": {"substrate": "BaTe2", "film": "Te2SO7", "fit": 1}, "method": "One abrupt interface between two stoichiometric slabs in vacuum, at 0 K, with the film strained to the substrate. Indices are on the axes of each space group's standard setting. Each crystal was relaxed beforehand in r²SCAN+rVV10 in VASP. The learned potential PET-MAD ranked its faces and endings, and with D3 chose the arrangement, and but for magnetic metals and some other magnets set the film's thinning and inner displacements and each slab's far face, which DFT holds as they are. r²SCAN+rVV10 in our DFT code (PAW, 480 eV, dipole correction) relaxed up to 6 Å on each side of the interface, and the same atoms of each slab alone, for up to three pairs of endings. The values are those of the pair with the highest work of separation less the cost of its two cuts, which is the potential's less what the bare slabs gain in DFT. Band edges are those of the unstrained bulk crystals in HSE06, plus any spin–orbit shift from r²SCAN in VASP, lined up by the atoms' potentials in each slab's middle, and followed to the interface along any field there.", "check_against_measurements": {"summary": "The valence offsets were compared with published measurements on 103 pairs, whatever face was measured, and the conduction offsets on 40, many of them derived from measured gaps. They were 0.91 and 0.93 eV off (root mean square). Half of the valence offsets were within 0.38 eV, but 19 missed by over 1 eV, and the worst by 3.9 eV. Sorted afterwards, those with a face that is said to be made neutral by a partly filled plane, or with a warning of a field, did no better than predicting no change, and those with a gap of over 6 eV were about 1.2 eV off. The work and the dipole are unchecked. About a fifth of the library was added after this comparison: most of its magnets, ordered alloys and semimetals, every crystal of over 24 atoms, and those with Pr, Nd or a noble gas.", "properties": {"valence offset": {"bar": "missed, with a mean error in a change of 0.92 eV, against a bar of 0.35 and 1.76 for predicting no change", "least_change_taken_as_resolved": "0.95 eV"}, "conduction offset": {"bar": "missed, with a mean error in a change of 0.70 eV, against a bar of 0.35 and 1.42 for predicting no change", "least_change_taken_as_resolved": "0.95 eV"}}}, "warnings": ["Nothing tests how far the two crystals would react in time, or whether this interface could be grown. Other faces, endings or oxygen contents can give very different values."], "caution": "Some of these results are doubtful; see the notes after them.", "substrate": {"formula": "BaTe2", "space_group": "I4/mcm", "lattice_lengths_A": [7.206, 7.206, 8.941], "face": "(100)", "cells_in_the_ending": 1, "outer_planes_before_relaxing": "Te₂, Ba₂ at 1.0 Å, Te₂ at 2.0 Å", "on_the_relaxed_bare_face": "each element's outermost atom lies at a depth of 0.0 Å for Te and 1.1 Å for Ba", "hse06_gap_eV": 1.08, "r2scan_rvv10_gap_without_spin_orbit_coupling_eV": 0.75, "spin_orbit_coupling_included": true, "bare_ionisation_energy_eV": 4.41, "bare_electron_affinity_eV": 3.34}, "film": {"formula": "Te2SO7", "space_group": "Pmn2_1", "lattice_lengths_A": [8.824, 6.931, 4.598], "face": "(010)", "cells_in_the_ending": 1, "outer_planes_before_relaxing": "O, SO₂ at 1.5 Å, O at 2.4 Å", "on_the_relaxed_bare_face": "each element's outermost atom lies at a depth of 0.0 Å for O, 1.3 Å for S and 3.1 Å for Te", "note": "The lattice lengths are the unstrained crystal's, and the bare levels the strained film's.", "hse06_gap_eV": 4.83, "r2scan_rvv10_gap_without_spin_orbit_coupling_eV": 4.11, "spin_orbit_coupling_included": true, "bare_ionisation_energy_eV": 9.11, "bare_electron_affinity_eV": 4.28}, "fit": "3 cells of Te₂SO₇(010) on 2 of BaTe₂(100), with [100] along [001], in 128.9 Å² and 264 atoms; the film is strained by +4.5% and +1.3% in the plane and −3.0% along its normal", "values": {"valence_offset_eV": -2.32, "conduction_offset_eV": 1.43, "work_of_separation_J_per_m2": 0.33, "shortest_distance_across_A": 2.68, "interface_dipole_eV": 2.37, "alignment": "straddling (type I), with the lower conduction edge in BaTe₂ and the higher valence edge in BaTe₂"}, "standard_errors": {}, "definitions": {"valence_offset_eV": "The film's valence edge less the substrate's.", "conduction_offset_eV": "The film's conduction edge less the substrate's.", "work_of_separation_J_per_m2": "The energy to part the interface into two relaxed slabs, with the film still strained.", "shortest_distance_across_A": "The shortest distance between an atom of the substrate and one of the film.", "interface_dipole_eV": "How far joining raises the film's levels against the substrate's, from where a common vacuum level puts them."}, "search": ["the learned potential PET-MAD, with D3's dispersion, relaxed 32 placings, and has a work of separation of 0.40 J/m² for this one", "BaTe₂ ends, before relaxing and in one cell of its face, in Te₂, Ba₂ at 1.0 Å, Te₂ at 2.0 Å", "Te₂SO₇ ends, before relaxing and in one cell of its face, in O, SO₂ at 1.5 Å, O at 2.4 Å"], "other_endings": [], "bonding": "shortest distance across 2.68 Å (O–Ba, the film's atom first); contacts within 1.17 times their covalent radii and 0.7 Å of both atoms' shortest: O–Ba 5.4 per nm² at 2.68–3.17 Å", "structure": {"cell_A": [[0.0, 8.941, 0.0], [-14.413, 0.0, 0.0], [0.0, 0.0, 60.48]], "symbols": "Te Te Ba Ba Te Te Te Te Ba Ba Te Te Te Te Ba Ba Te Te Te Te Ba Ba Te Te Te Te Ba Ba Te Te Te Te Ba Ba Te Te Te Te Ba Ba Te Te Te Te Ba Ba Te Te Te Te Ba Ba Te Te Te Te Ba Ba Te Te Te Te Ba Ba Te Te Te Te Ba Ba Te Te Te Te Ba Ba Te Te Te Te Ba Ba Te Te O S O O O Te Te O O O O O O Te Te O O O O S S O O O O Te Te O O O O O O Te Te O O O O S S O O O O Te Te O O O O O O Te Te O O O S O O S O O O Te Te O O O O O O Te Te O O O O S S O O O O Te Te O O O O O O Te Te O O O O S S O O O O Te Te O O O O O O Te Te O O O S O O S O O O Te Te O O O O O O Te Te O O O O S S O O O O Te Te O O O O O O Te Te O O O O S S O O O O Te Te O O O O O O Te Te O O O S O", "substrate_atoms": 84, "positions_from_the_learned_potential_A": [[-2.49, 4.47, 6.72], [-4.72, 0.01, 6.73], [-0.0, 2.24, 7.88], [-14.41, 6.71, 7.87], [-4.51, 4.47, 8.63], [-2.7, 8.94, 8.63], [-6.25, 8.94, 10.38], [-0.95, 4.48, 10.38], [-3.6, 6.71, 11.35], [-3.6, 2.23, 11.35], [-0.99, 8.94, 12.36], [-6.22, 4.47, 12.36], [-2.62, 4.47, 13.99], [-4.59, 0.0, 13.99], [-7.21, 2.24, 14.98], [-7.21, 6.71, 14.98], [-4.59, 4.47, 15.97], [-2.62, 0.0, 15.97], [-6.22, 0.0, 17.59], [-0.99, 4.47, 17.59], [-3.6, 6.71, 18.58], [-3.6, 2.24, 18.58], [-0.99, 0.0, 19.57], [-6.22, 4.47, 19.57], [-2.62, 4.47, 21.2], [-4.59, 0.0, 21.2], [-7.21, 2.24, 22.19], [-7.21, 6.71, 22.19], [-4.59, 4.47, 23.17], [-2.62, 0.0, 23.17], [-6.22, 0.0, 24.8], [-0.99, 4.47, 24.8], [-3.6, 6.76, 25.75], [-3.58, 2.18, 25.78], [-0.88, 8.85, 26.89], [-6.16, 4.48, 26.94], [-2.25, 4.52, 27.86], [-4.45, 8.9, 28.59], [-0.32, 2.19, 29.59], [-7.02, 6.71, 29.63], [-4.41, 4.46, 29.56], [-2.53, 8.64, 30.61], [-9.69, 4.47, 6.72], [-11.92, 0.01, 6.73], [-7.21, 2.24, 7.88], [-7.2, 6.71, 7.87], [-11.71, 4.47, 8.63], [-9.9, 8.94, 8.63], [-13.46, 8.94, 10.38], [-8.16, 4.48, 10.38], [-10.81, 6.71, 11.35], [-10.81, 2.23, 11.35], [-8.19, 8.94, 12.36], [-13.43, 4.47, 12.36], [-9.82, 4.47, 13.99], [-11.8, 0.0, 13.99], [0.0, 2.24, 14.98], [0.0, 6.71, 14.98], [-11.8, 4.47, 15.97], [-9.82, 0.0, 15.97], [-13.43, 0.0, 17.59], [-8.19, 4.47, 17.59], [-10.81, 6.71, 18.58], [-10.81, 2.24, 18.58], [-8.19, 0.0, 19.57], [-13.43, 4.47, 19.57], [-9.82, 4.47, 21.2], [-11.8, 0.0, 21.2], [0.0, 2.24, 22.19], [0.0, 6.71, 22.19], [-11.8, 4.47, 23.17], [-9.82, 0.0, 23.17], [-13.43, 0.0, 24.8], [-8.19, 4.47, 24.8], [-10.76, 6.71, 25.86], [-10.76, 2.19, 25.94], [-8.04, 8.92, 26.95], [-13.35, 4.38, 26.94], [-9.23, 4.43, 28.15], [-11.8, 8.81, 28.66], [-7.03, 2.23, 29.6], [-14.23, 6.48, 29.8], [-11.66, 3.93, 29.34], [-9.64, 8.93, 30.42], [-4.88, 0.36, 53.76], [-9.06, 0.36, 52.48], [-8.18, 8.09, 52.29], [-8.18, 1.58, 52.29], [-5.24, 0.36, 51.34], [-6.94, 7.57, 50.57], [-6.93, 2.1, 50.58], [-8.59, 6.83, 49.94], [-8.58, 2.84, 49.94], [-7.42, 0.36, 49.88], [-5.02, 4.83, 48.69], [-6.2, 7.25, 48.72], [-6.2, 2.41, 48.72], [-9.33, 6.61, 48.09], [-9.33, 3.05, 48.09], [-4.7, 0.36, 47.16], [-7.63, 4.84, 47.05], [-5.71, 6.05, 46.21], [-5.71, 3.62, 46.21], [-6.56, 4.83, 46.03], [-8.96, 0.36, 45.8], [-8.11, 8.08, 45.63], [-8.1, 1.57, 45.62], [-5.22, 0.36, 44.78], [-7.11, 4.83, 44.68], [-6.92, 7.53, 43.75], [-6.91, 2.13, 43.75], [-8.68, 6.98, 43.2], [-8.68, 2.68, 43.2], [-7.39, 0.37, 43.15], [-4.98, 4.83, 41.96], [-6.28, 7.15, 41.91], [-6.28, 2.52, 41.91], [-9.32, 6.6, 41.36], [-9.32, 3.06, 41.36], [-4.7, 0.36, 40.44], [-7.63, 4.84, 40.33], [-5.71, 6.05, 39.49], [-5.71, 3.62, 39.49], [-6.56, 4.83, 39.31], [-8.96, 0.36, 39.08], [-8.11, 8.08, 38.9], [-8.1, 1.57, 38.9], [-5.22, 0.36, 38.06], [-7.08, 4.84, 37.93], [-6.92, 7.5, 37.14], [-6.89, 2.1, 37.07], [-8.59, 6.88, 36.49], [-8.56, 2.73, 36.34], [-7.38, 0.33, 36.45], [-4.87, 4.77, 35.12], [-6.19, 7.21, 35.16], [-6.09, 2.28, 35.17], [-9.3, 6.64, 34.63], [-9.41, 3.11, 34.61], [-7.62, 4.71, 33.76], [-5.89, 5.94, 32.61], [-5.78, 3.48, 32.75], [-6.67, 4.67, 32.62], [-7.39, 4.54, 31.34], [-9.68, 0.36, 53.76], [-13.87, 0.36, 52.48], [-12.99, 8.09, 52.29], [-12.99, 1.58, 52.29], [-10.04, 0.36, 51.34], [-11.74, 7.57, 50.57], [-11.74, 2.1, 50.58], [-13.39, 6.83, 49.94], [-13.39, 2.84, 49.94], [-12.23, 0.36, 49.88], [-9.82, 4.83, 48.69], [-11.01, 7.25, 48.72], [-11.0, 2.41, 48.72], [-14.14, 6.61, 48.09], [-14.13, 3.05, 48.09], [-9.5, 0.36, 47.16], [-12.43, 4.84, 47.05], [-10.51, 6.05, 46.21], [-10.51, 3.62, 46.21], [-11.36, 4.83, 46.03], [-13.76, 0.36, 45.8], [-12.91, 8.08, 45.63], [-12.91, 1.57, 45.62], [-10.02, 0.36, 44.78], [-11.91, 4.83, 44.68], [-11.72, 7.53, 43.75], [-11.72, 2.13, 43.75], [-13.48, 6.98, 43.2], [-13.48, 2.68, 43.2], [-12.2, 0.37, 43.15], [-9.79, 4.83, 41.96], [-11.08, 7.15, 41.91], [-11.08, 2.52, 41.91], [-14.12, 6.6, 41.36], [-14.12, 3.06, 41.36], [-9.5, 0.36, 40.44], [-12.43, 4.84, 40.33], [-10.51, 6.05, 39.49], [-10.51, 3.62, 39.49], [-11.36, 4.83, 39.31], [-13.76, 0.36, 39.08], [-12.91, 8.08, 38.9], [-12.91, 1.57, 38.9], [-10.02, 0.36, 38.06], [-11.88, 4.82, 37.94], [-11.7, 7.57, 37.11], [-11.72, 2.17, 37.19], [-13.39, 6.9, 36.44], [-13.43, 2.84, 36.62], [-12.22, 0.4, 36.5], [-9.79, 4.88, 35.28], [-10.91, 7.45, 35.23], [-11.05, 2.44, 35.25], [-14.11, 6.58, 34.65], [-14.03, 3.1, 34.75], [-12.35, 5.06, 34.24], [-10.59, 6.16, 32.92], [-10.98, 3.78, 32.74], [-11.64, 5.09, 32.9], [-12.61, 5.42, 31.87], [-0.07, 0.36, 53.76], [-4.26, 0.36, 52.48], [-3.38, 8.09, 52.29], [-3.38, 1.58, 52.29], [-0.44, 0.36, 51.34], [-2.13, 7.57, 50.57], [-2.13, 2.1, 50.58], [-3.78, 6.83, 49.94], [-3.78, 2.84, 49.94], [-2.62, 0.36, 49.88], [-0.21, 4.83, 48.69], [-1.4, 7.25, 48.72], [-1.39, 2.41, 48.72], [-4.53, 6.61, 48.09], [-4.52, 3.05, 48.09], [-14.31, 0.36, 47.16], [-2.82, 4.84, 47.05], [-0.91, 6.05, 46.21], [-0.9, 3.62, 46.21], [-1.76, 4.83, 46.03], [-4.15, 0.36, 45.8], [-3.3, 8.08, 45.63], [-3.3, 1.57, 45.62], [-0.42, 0.36, 44.78], [-2.3, 4.83, 44.68], [-2.11, 7.53, 43.75], [-2.11, 2.13, 43.75], [-3.88, 6.98, 43.2], [-3.87, 2.68, 43.2], [-2.59, 0.37, 43.15], [-0.18, 4.83, 41.96], [-1.47, 7.15, 41.91], [-1.47, 2.52, 41.91], [-4.51, 6.6, 41.36], [-4.51, 3.06, 41.36], [-14.31, 0.36, 40.44], [-2.82, 4.84, 40.33], [-0.91, 6.05, 39.49], [-0.9, 3.62, 39.49], [-1.76, 4.83, 39.31], [-4.15, 0.36, 39.08], [-3.3, 8.08, 38.9], [-3.3, 1.57, 38.9], [-0.42, 0.36, 38.06], [-2.28, 4.83, 37.94], [-2.11, 7.51, 37.08], [-2.06, 2.12, 37.12], [-3.84, 6.93, 36.4], [-3.75, 2.75, 36.42], [-2.58, 0.36, 36.46], [-0.33, 4.84, 35.25], [-1.42, 7.24, 35.2], [-1.3, 2.34, 35.23], [-4.51, 6.58, 34.59], [-4.43, 2.96, 34.59], [-2.81, 4.55, 32.9], [-0.84, 5.93, 32.66], [-0.63, 3.46, 32.81], [-1.48, 4.62, 32.33], [-1.41, 4.48, 30.86]], "relaxed_positions_A": [[-2.49, 4.47, 6.72], [-4.72, 0.01, 6.73], [-0.0, 2.24, 7.88], [-14.41, 6.71, 7.87], [-4.51, 4.47, 8.63], [-2.7, 8.94, 8.63], [-6.25, 8.94, 10.38], [-0.95, 4.48, 10.38], [-3.6, 6.71, 11.35], [-3.6, 2.23, 11.35], [-0.99, 8.94, 12.36], [-6.22, 4.47, 12.36], [-2.62, 4.47, 13.99], [-4.59, 0.0, 13.99], [-7.21, 2.24, 14.98], [-7.21, 6.71, 14.98], [-4.59, 4.47, 15.97], [-2.62, 0.0, 15.97], [-6.22, 0.0, 17.59], [-0.99, 4.47, 17.59], [-3.6, 6.71, 18.58], [-3.6, 2.24, 18.58], [-0.99, 0.0, 19.57], [-6.22, 4.47, 19.57], [-2.62, 4.47, 21.2], [-4.59, 0.0, 21.2], [-7.21, 2.24, 22.19], [-7.21, 6.71, 22.19], [-4.59, 4.47, 23.17], [-2.62, 0.0, 23.17], [-6.22, 0.0, 24.8], [-0.99, 4.47, 24.8], [-3.58, 6.81, 25.78], [-3.57, 2.15, 25.79], [-0.85, 8.87, 26.92], [-6.12, 4.5, 26.84], [-2.3, 4.51, 27.91], [-4.49, 8.97, 28.57], [-0.12, 2.24, 29.52], [-7.08, 6.76, 29.59], [-4.4, 4.53, 29.64], [-2.52, 8.84, 30.53], [-9.69, 4.47, 6.72], [-11.92, 0.01, 6.73], [-7.21, 2.24, 7.88], [-7.2, 6.71, 7.87], [-11.71, 4.47, 8.63], [-9.9, 8.94, 8.63], [-13.46, 8.94, 10.38], [-8.16, 4.48, 10.38], [-10.81, 6.71, 11.35], [-10.81, 2.23, 11.35], [-8.19, 8.94, 12.36], [-13.43, 4.47, 12.36], [-9.82, 4.47, 13.99], [-11.8, 0.0, 13.99], [0.0, 2.24, 14.98], [0.0, 6.71, 14.98], [-11.8, 4.47, 15.97], [-9.82, 0.0, 15.97], [-13.43, 0.0, 17.59], [-8.19, 4.47, 17.59], [-10.81, 6.71, 18.58], [-10.81, 2.24, 18.58], [-8.19, 0.0, 19.57], [-13.43, 4.47, 19.57], [-9.82, 4.47, 21.2], [-11.8, 0.0, 21.2], [0.0, 2.24, 22.19], [0.0, 6.71, 22.19], [-11.8, 4.47, 23.17], [-9.82, 0.0, 23.17], [-13.43, 0.0, 24.8], [-8.19, 4.47, 24.8], [-10.78, 6.79, 25.86], [-10.8, 2.15, 25.88], [-8.06, 8.97, 26.92], [-13.33, 4.45, 26.84], [-9.33, 4.43, 27.99], [-11.75, 8.91, 28.67], [-7.04, 2.3, 29.6], [-14.25, 6.59, 29.78], [-11.61, 4.21, 29.44], [-9.64, 9.05, 30.49], [-4.95, 0.39, 53.81], [-9.14, 0.39, 52.54], [-8.26, 8.11, 52.35], [-8.26, 1.6, 52.35], [-5.31, 0.39, 51.39], [-7.01, 7.59, 50.63], [-7.01, 2.12, 50.63], [-8.66, 6.85, 50.0], [-8.66, 2.86, 50.0], [-7.5, 0.39, 49.94], [-5.09, 4.86, 48.74], [-6.28, 7.28, 48.77], [-6.27, 2.43, 48.78], [-9.41, 6.64, 48.14], [-9.4, 3.08, 48.15], [-4.77, 0.38, 47.21], [-7.7, 4.86, 47.11], [-5.78, 6.07, 46.27], [-5.78, 3.64, 46.27], [-6.63, 4.86, 46.09], [-9.03, 0.38, 45.86], [-8.18, 8.11, 45.68], [-8.18, 1.6, 45.68], [-5.3, 0.39, 44.84], [-7.18, 4.86, 44.73], [-6.99, 7.56, 43.81], [-6.99, 2.16, 43.81], [-8.76, 7.01, 43.26], [-8.75, 2.71, 43.26], [-7.47, 0.39, 43.2], [-5.06, 4.86, 42.02], [-6.35, 7.18, 41.96], [-6.35, 2.54, 41.97], [-9.39, 6.63, 41.41], [-9.39, 3.09, 41.42], [-4.77, 0.38, 40.49], [-7.7, 4.86, 40.39], [-5.78, 6.07, 39.54], [-5.78, 3.64, 39.55], [-6.63, 4.86, 39.37], [-9.03, 0.38, 39.14], [-8.18, 8.11, 38.96], [-8.18, 1.6, 38.96], [-5.3, 0.39, 38.12], [-7.18, 4.88, 38.02], [-6.99, 7.49, 37.12], [-6.79, 2.09, 36.71], [-8.71, 6.82, 36.59], [-8.55, 2.56, 36.02], [-7.5, 0.23, 36.4], [-6.15, 3.93, 35.7], [-6.41, 6.93, 35.25], [-5.74, 1.56, 35.11], [-9.3, 6.64, 34.75], [-9.55, 3.14, 34.49], [-8.03, 4.79, 33.44], [-6.19, 5.95, 32.4], [-6.14, 3.5, 32.64], [-6.98, 4.7, 32.4], [-7.62, 4.55, 31.06], [-9.76, 0.39, 53.81], [-13.94, 0.39, 52.54], [-13.06, 8.11, 52.35], [-13.06, 1.6, 52.35], [-10.12, 0.39, 51.39], [-11.82, 7.59, 50.63], [-11.81, 2.12, 50.63], [-13.47, 6.85, 50.0], [-13.46, 2.86, 50.0], [-12.3, 0.39, 49.94], [-9.89, 4.86, 48.74], [-11.08, 7.28, 48.77], [-11.08, 2.43, 48.78], [-14.21, 6.64, 48.14], [-14.21, 3.08, 48.15], [-9.58, 0.38, 47.21], [-12.51, 4.86, 47.11], [-10.59, 6.07, 46.27], [-10.58, 3.64, 46.27], [-11.44, 4.86, 46.09], [-13.83, 0.38, 45.86], [-12.98, 8.11, 45.68], [-12.98, 1.6, 45.68], [-10.1, 0.39, 44.84], [-11.98, 4.86, 44.73], [-11.8, 7.56, 43.81], [-11.79, 2.16, 43.81], [-13.56, 7.01, 43.26], [-13.56, 2.71, 43.26], [-12.27, 0.39, 43.2], [-9.86, 4.86, 42.02], [-11.16, 7.18, 41.96], [-11.15, 2.54, 41.97], [-14.2, 6.63, 41.41], [-14.19, 3.09, 41.42], [-9.58, 0.38, 40.49], [-12.51, 4.86, 40.39], [-10.59, 6.07, 39.54], [-10.58, 3.64, 39.55], [-11.44, 4.86, 39.37], [-13.83, 0.38, 39.14], [-12.98, 8.11, 38.96], [-12.98, 1.6, 38.96], [-10.1, 0.39, 38.12], [-11.95, 4.85, 38.0], [-11.75, 7.61, 37.1], [-11.75, 2.18, 37.2], [-13.44, 6.98, 36.42], [-13.46, 2.86, 36.67], [-12.26, 0.44, 36.52], [-9.84, 4.86, 35.28], [-10.92, 7.47, 35.3], [-11.15, 2.5, 35.29], [-14.22, 6.6, 34.67], [-14.04, 3.13, 34.81], [-12.46, 5.2, 34.25], [-10.64, 6.26, 32.98], [-11.18, 3.91, 32.71], [-11.74, 5.26, 32.9], [-12.69, 5.69, 31.9], [-0.15, 0.39, 53.81], [-4.33, 0.39, 52.54], [-3.45, 8.11, 52.35], [-3.45, 1.6, 52.35], [-0.51, 0.39, 51.39], [-2.21, 7.59, 50.63], [-2.2, 2.12, 50.63], [-3.86, 6.85, 50.0], [-3.85, 2.86, 50.0], [-2.69, 0.39, 49.94], [-0.29, 4.86, 48.74], [-1.47, 7.28, 48.77], [-1.47, 2.43, 48.78], [-4.6, 6.64, 48.14], [-4.6, 3.08, 48.15], [-14.38, 0.38, 47.21], [-2.9, 4.86, 47.11], [-0.98, 6.07, 46.27], [-0.98, 3.64, 46.27], [-1.83, 4.86, 46.09], [-4.23, 0.38, 45.86], [-3.38, 8.11, 45.68], [-3.37, 1.6, 45.68], [-0.49, 0.39, 44.84], [-2.38, 4.86, 44.73], [-2.19, 7.56, 43.81], [-2.18, 2.16, 43.81], [-3.95, 7.01, 43.26], [-3.95, 2.71, 43.26], [-2.66, 0.39, 43.2], [-0.25, 4.86, 42.02], [-1.55, 7.18, 41.96], [-1.55, 2.54, 41.97], [-4.59, 6.63, 41.41], [-4.58, 3.09, 41.42], [-14.38, 0.38, 40.49], [-2.9, 4.86, 40.39], [-0.98, 6.07, 39.54], [-0.98, 3.64, 39.55], [-1.83, 4.86, 39.37], [-4.23, 0.38, 39.14], [-3.38, 8.11, 38.96], [-3.37, 1.6, 38.96], [-0.49, 0.39, 38.12], [-2.36, 4.85, 38.01], [-2.27, 7.54, 37.06], [-2.15, 2.15, 37.08], [-3.94, 6.91, 36.43], [-3.74, 2.93, 36.41], [-2.67, 0.4, 36.46], [-0.36, 4.85, 35.3], [-1.53, 7.23, 35.23], [-1.28, 2.32, 35.25], [-4.64, 6.56, 34.57], [-4.74, 3.22, 34.71], [-2.76, 4.3, 32.59], [-0.94, 5.89, 32.67], [-0.47, 3.48, 32.8], [-1.39, 4.54, 32.23], [-1.12, 4.46, 30.77]], "largest_force_eV_per_A": 0.226}, "notes_on_the_results": {"warnings": ["The joined cell has rearranged, moving an atom of O in Te₂SO₇ by 1.5 Å, and another search could end elsewhere.", "Relaxation hadn't settled in the joined cell (0.23 eV/Å)."]}, "run_times": ["structure search with the learned potential PET-MAD and D3 (264 atoms): 1,143 s on 16 vCPUs (AMD EPYC).", "r²SCAN+rVV10 potentials and edges of a bulk crystal in our DFT code, 2 runs (6 to 20 atoms): 8 to 13 s each on 16 vCPUs (AMD EPYC, Intel Xeon).", "HSE06 band edges of a bulk crystal in our DFT code, 2 runs (6 to 20 atoms): 12 to 25 s each on 16 vCPUs (AMD EPYC, Intel Xeon).", "r²SCAN+rVV10 relaxation of a slab in our DFT code, 5 runs (84 to 264 atoms): 162 to 4,145 s each on 16 vCPUs (Intel Xeon).", "r²SCAN+rVV10 single point of a slab in our DFT code (264 atoms): 387 s on 60 vCPUs (Intel Xeon).", "r²SCAN+rVV10 single point of a slab in our DFT code, 2 runs (84 to 180 atoms): 172 to 390 s each on 16 vCPUs (Intel Xeon)."]}